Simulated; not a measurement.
{"formula": "La2(SeO4)3", "space_group": "R-3c", "property": "effective masses", "method": {"name": "r²SCAN without spin–orbit coupling or phonons, as the bare bands' conductivity masses, averaged over each edge's carriers at 300 K", "program": "The DFT code and BoltzTraP2 26.3.1", "known_error": "We have no test on bands as narrow as its holes', whose masses depend strongly on the functional, and whose real carriers often hop as small polarons, while in our tests the electrons' masses of 12 semiconductors were 8% off HSE06's."}, "notes": ["A carrier's mass is the harmonic mean over directions.", "The distance to the next band is the least at one k-point, among the states within 0.1 eV of the edge.", "Coordinates of k are in the reciprocal axes of the conventional cell.", "The remaining notes are on the crystal's structure and ground state.", "The gap in r²SCAN is typically 20 to 30% too narrow, by our tests."], "caution": "Some of these results are doubtful; see the notes after them.", "structure": {"cell": {"a": 10.018, "c": 25.854}, "sites": [["La", "12c", 0, 0, 0.1426], ["Se", "18e", 0.2806, 0, 0.25], ["O", "36f", 0.0338, 0.2161, 0.9065], ["O", "36f", 0.0323, 0.2033, 0.1992]], "relaxed_in": "r²SCAN", "starting_structure": "a guess, made by putting other elements into another crystal's structure, and relaxing or resizing it with learned potentials"}, "values": {"electron_mass_mₑ": 2.0, "electron_masses_by_direction_mₑ": {"in the ab plane": 2.1, "along c": 1.9}, "electron_density_of_states_mass_mₑ": 3.6, "effective_density_of_conduction_states_at_300_K_per_cm3": 1.7e+20, "conduction_bottom_at": "zone-boundary point k = (0, 0.5, 1)", "distance_to_the_next_conduction_band_eV": 0.01, "hole_mass_mₑ": 10, "hole_masses_by_direction_mₑ": {"in the ab plane": 11, "along c": 8.6}, "hole_density_of_states_mass_mₑ": 15, "effective_density_of_valence_states_at_300_K_per_cm3": 1.5e+21, "valence_top_at": "zone-boundary point k = (0, 0.5, 1)", "distance_to_the_next_valence_band_eV": 0.0}, "ground_state": {"method": "r²SCAN", "program": "dft", "energy_above_hull_meV_per_atom": 31, "magnetic_order": "none"}, "notes_on_the_results": {"notes": ["HSE06 puts the conduction bottom at Γ, so the electrons' masses may differ from these.", "The remaining notes are on the crystal's structure and ground state.", "The crystal lies 31 meV per atom above another structure of this formula, one built by analogy with a form of Pr₂S₃O₁₂, in space group C2/c."]}, "run_times": {"this_property": ["r²SCAN single point with band energies, 5 runs (34 atoms, 16 k-points): from 12 s (bands at 13 k-points) to 2.4 min (bands at 320 k-points) on 16 vCPUs (AMD EPYC), summing to 6.5 min.", "r²SCAN single point with band energies (34 atoms, 16 k-points, bands at 1 k-point): 17 s on 4 vCPUs (AMD EPYC).", "BoltzTraP2, band interpolation and Boltzmann transport (34 atoms, 24 bands, 291 irreducible k-points): 8 s on 4 vCPUs (AMD EPYC).", "Together these used 1.7 vCPU-hours."]}}